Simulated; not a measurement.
{"series": "Selective deposition: each precursor on a layer of IiPr [1,3-diisopropylimidazol-2-ylidene] on methylated amorphous SiO₂ (a model of SiOCH), with 2.8 Si–CH₃ and 1.4 OH per nm²", "what_changes": "the precursor", "about": "These values are gathered from the members' own records, and the series may have further members that aren't given here. A pair of members is compared in the methods that have both. The methods disagree on it if two put it in opposite orders, each by more than any stated margin, and it's otherwise too close to tell if one is within that margin. Signs are counted likewise. A percentage is null where the mean size is within the margin. Agreement between methods doesn't show that they're right.", "quantities": [{"quantity": "the whole precursor's adsorption energy on the full layer, in eV", "methods_and_checks": ["Plane-wave PAW DFT on slabs in the DFT code. Learned potentials proposed the structures, r²SCAN+rVV10 converged them, and any other method is a single point on those. Energies have no zero-point terms. Each member has the fastest of its searched reactions, by transition-state theory at 250 °C and 10 Pa, so the sort can change along the series. A product can fall back until its by-product leaves, or until a further step uses it up, which is assumed to take a second. An H atom that splits off an arriving molecule on a metal is assumed not to return. The layer is one packing in a small periodic cell, on an ideal slab, and a missing molecule repeats in every cell. A real layer has a range of gaps, and boundaries and dirt, and can spread aside to make room. A co-reactant can also change it, as by hydrolysing a silane's remaining ligands. So these numbers don't say whether a real film grows. No barrier in a layer has been checked against a measurement. Forty cases on layers were searched again, from another seed and with twice the effort. In r²SCAN+rVV10, 76 bound states moved by 0.06 eV on average (5% of the binding), and three were lower by 0.2 to 0.9 eV. 126 reactions' tops moved by 0.15 eV (13% of their mean distance from the gas's level): 12 were lower by 0.2 to 1.3 eV, and 14 higher by 0.2 to 1.0. So the fastest rate at 250 °C moved over a hundredfold on 17 of 75 faces. Both searches share their potentials and their rules for sites, and can miss the same path. These are calculated steps on ideal slabs, and no forecast of whether or where a film grows, even where the methods agree. A rule that we built on such steps called 22 of 50 published cases of selective deposition rightly (44%), where always saying “no selectivity” gets 25."], "members": [{"member": "Ru(EtCp)₂ [bis(ethylcyclopentadienyl)ruthenium]", "r²SCAN+rVV10": -0.85, "rev-vdW-DF2": -0.79, "optB88-vdW": -1.07, "HSE06-D3(BJ)": -0.89, "ωB97M-V": -0.96}, {"member": "Ru(tmm)(CO)₃ [tricarbonyl(trimethylenemethane)ruthenium]", "r²SCAN+rVV10": -0.55, "rev-vdW-DF2": -0.51, "optB88-vdW": -0.76, "HSE06-D3(BJ)": -0.63, "ωB97M-V": -0.6}], "agreement": {"margin": 0.1, "all methods": {"on_each_member's_sign": {"agree": 2, "disagree": 0}, "on_each_pair's_order": {"agree": 1, "disagree": 0}}, "rev-vdW-DF2 against r²SCAN+rVV10": {"on_each_member's_sign": {"agree": 2, "disagree": 0}, "on_each_pair's_order": {"agree": 1, "disagree": 0}, "mean_difference": 0.05, "mean_absolute_difference_as_percent_of_the_mean_size": 7.1, "mean_absolute_difference_in_changes_between_members_as_percent_of_their_mean_size": 6.7}, "optB88-vdW against r²SCAN+rVV10": {"on_each_member's_sign": {"agree": 2, "disagree": 0}, "on_each_pair's_order": {"agree": 1, "disagree": 0}, "mean_difference": -0.215, "mean_absolute_difference_as_percent_of_the_mean_size": 30.7, "mean_absolute_difference_in_changes_between_members_as_percent_of_their_mean_size": 3.3}, "HSE06-D3(BJ) against r²SCAN+rVV10": {"on_each_member's_sign": {"agree": 2, "disagree": 0}, "on_each_pair's_order": {"agree": 1, "disagree": 0}, "mean_difference": -0.06, "mean_absolute_difference_as_percent_of_the_mean_size": 8.6, "mean_absolute_difference_in_changes_between_members_as_percent_of_their_mean_size": 13.3}, "ωB97M-V against r²SCAN+rVV10": {"on_each_member's_sign": {"agree": 2, "disagree": 0}, "on_each_pair's_order": {"agree": 1, "disagree": 0}, "mean_difference": -0.08, "mean_absolute_difference_as_percent_of_the_mean_size": 11.4, "mean_absolute_difference_in_changes_between_members_as_percent_of_their_mean_size": 20.0}}}, {"quantity": "the energy of the fastest reaction's top on the full layer, from the reactants, in eV", "methods_and_checks": ["Plane-wave PAW DFT on slabs in the DFT code. Learned potentials proposed the structures, r²SCAN+rVV10 converged them, and any other method is a single point on those. Energies have no zero-point terms. Each member has the fastest of its searched reactions, by transition-state theory at 250 °C and 10 Pa, so the sort can change along the series. A product can fall back until its by-product leaves, or until a further step uses it up, which is assumed to take a second. An H atom that splits off an arriving molecule on a metal is assumed not to return. The layer is one packing in a small periodic cell, on an ideal slab, and a missing molecule repeats in every cell. A real layer has a range of gaps, and boundaries and dirt, and can spread aside to make room. A co-reactant can also change it, as by hydrolysing a silane's remaining ligands. So these numbers don't say whether a real film grows. No barrier in a layer has been checked against a measurement. Forty cases on layers were searched again, from another seed and with twice the effort. In r²SCAN+rVV10, 76 bound states moved by 0.06 eV on average (5% of the binding), and three were lower by 0.2 to 0.9 eV. 126 reactions' tops moved by 0.15 eV (13% of their mean distance from the gas's level): 12 were lower by 0.2 to 1.3 eV, and 14 higher by 0.2 to 1.0. So the fastest rate at 250 °C moved over a hundredfold on 17 of 75 faces. Both searches share their potentials and their rules for sites, and can miss the same path. These are calculated steps on ideal slabs, and no forecast of whether or where a film grows, even where the methods agree. A rule that we built on such steps called 22 of 50 published cases of selective deposition rightly (44%), where always saying “no selectivity” gets 25."], "members": [{"member": "Ru(EtCp)₂ [bis(ethylcyclopentadienyl)ruthenium]", "note": "O–H* + Ru(EtCp)₂ → O–Ru(EtCp)* + EtCpH.", "r²SCAN+rVV10": 2.07, "rev-vdW-DF2": 2.12, "optB88-vdW": 1.68, "HSE06-D3(BJ)": 2.23, "ωB97M-V": 2.27}, {"member": "Ru(tmm)(CO)₃ [tricarbonyl(trimethylenemethane)ruthenium]", "note": "[C₉H₁₇N₂]* + Ru(tmm)(CO)₃ → [C₉H₁₇N₂]Ru(tmm)(CO)₂* + CO, where the inhibitor's group is in square brackets. Its top is a constrained structure, and no saddle. Its product has a RuC₁₅H₂₃N₂O₂ with no bond to the face or the layer. Whether that would stay wasn't calculated.", "r²SCAN+rVV10": 1.98, "rev-vdW-DF2": 2.03, "optB88-vdW": 1.83, "HSE06-D3(BJ)": 2.1, "ωB97M-V": 1.89}], "agreement": {"margin": 0.1, "all methods": {"on_each_member's_sign": {"agree": 2, "disagree": 0}, "on_each_pair's_order": {"agree": 0, "disagree": 1}}, "rev-vdW-DF2 against r²SCAN+rVV10": {"on_each_member's_sign": {"agree": 2, "disagree": 0}, "on_each_pair's_order": {"agree": 0, "disagree": 0, "too_close_to_tell": 1}, "mean_difference": 0.05, "mean_absolute_difference_as_percent_of_the_mean_size": 2.5, "mean_absolute_difference_in_changes_between_members_as_percent_of_their_mean_size": null}, "optB88-vdW against r²SCAN+rVV10": {"on_each_member's_sign": {"agree": 2, "disagree": 0}, "on_each_pair's_order": {"agree": 0, "disagree": 0, "too_close_to_tell": 1}, "mean_difference": -0.27, "mean_absolute_difference_as_percent_of_the_mean_size": 13.3, "mean_absolute_difference_in_changes_between_members_as_percent_of_their_mean_size": null}, "HSE06-D3(BJ) against r²SCAN+rVV10": {"on_each_member's_sign": {"agree": 2, "disagree": 0}, "on_each_pair's_order": {"agree": 0, "disagree": 0, "too_close_to_tell": 1}, "mean_difference": 0.14, "mean_absolute_difference_as_percent_of_the_mean_size": 6.9, "mean_absolute_difference_in_changes_between_members_as_percent_of_their_mean_size": null}, "ωB97M-V against r²SCAN+rVV10": {"on_each_member's_sign": {"agree": 2, "disagree": 0}, "on_each_pair's_order": {"agree": 0, "disagree": 0, "too_close_to_tell": 1}, "mean_difference": 0.055, "mean_absolute_difference_as_percent_of_the_mean_size": 7.2, "mean_absolute_difference_in_changes_between_members_as_percent_of_their_mean_size": null}}}]}